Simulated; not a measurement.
{"material": "Pm-3m FeCo(110) on Amm2 BaTiO₃(010)", "family": "metals on semiconductors and insulators", "design": {"substrate": "BaTiO3 Amm2", "film": "FeCo", "fit": 1}, "method": "One abrupt interface between two stoichiometric slabs in vacuum, at 0 K, with the film strained to the substrate. Indices are on the axes of each space group's standard setting. Each crystal was relaxed beforehand in r²SCAN+rVV10 in VASP. The learned potential PET-MAD ranked its faces and endings, and with D3 chose the arrangement, and but for magnetic metals and some other magnets set the film's thinning and inner displacements and each slab's far face, which DFT holds as they are. r²SCAN+rVV10 in our DFT code (PAW, 480 eV, dipole correction) relaxed up to 6 Å on each side of the interface, and the same atoms of each slab alone, for up to three pairs of endings. The values are those of the pair with the highest work of separation less the cost of its two cuts, which is the potential's less what the bare slabs gain in DFT. Band edges are those of the unstrained bulk crystals in HSE06, plus any spin–orbit shift from r²SCAN in VASP, lined up by the atoms' potentials in each slab's middle, and followed to the interface along any field there.", "check_against_measurements": {"summary": "The barriers were compared with published measurements on 249 pairs, whatever face was measured and with a pair's two barriers related by its measured gap, and were 0.45 eV off for electrons and 0.53 for holes (root mean square), with the largest misses on wide gaps. Their differences between two substrates under one metal beat predicting none, though for electrons only narrowly without the gaps of over 5 eV, but those between two metals on one substrate didn't: they were 0.44 eV off against 0.38, though 70% of those measured at 0.2 eV or more had the right sign. The works were compared with those of 62 pairs, mostly from liquid drops on ceramics or glass and then raised by 28% (the median by which the solid metals' calculated surface energies exceed their liquids' measured surface tensions), and were 0.76 J/m² too high on average, most of all on nitrides, SiC and diamond, and their differences were worse than predicting none (1.04 against 0.54 J/m²). The dipole is unchecked. Where two metals' barriers were calculated to differ by 0.65 eV or more, the measured difference was typically a third of that, so a ranking of metals is the calculation's, and may not hold in real contacts. The 25 electron barriers that were calculated at 0.6 eV or less, with 1.5 eV or more for holes, were 0.5 eV too low on average. About a fifth of the library was added after this comparison: most of its magnets, ordered alloys and semimetals, every crystal of over 24 atoms, and those with Pr, Nd or a noble gas. Eleven electron barriers with those metals, seven of them Cr's, were then 0.77 eV off, or 0.43 without Cr on BN, which was 2.2 eV too low. Three more were stopped unfinished.", "properties": {"electron barrier": {"bar": "missed, with an error in a change of substrate of 0.63 eV, against a bar of 0.40 and 1.31 for predicting no change", "least_change_taken_as_resolved": "0.65 eV"}, "hole barrier": {"bar": "missed, with an error in a change of substrate of 0.80 eV, against a bar of 0.40 and 1.71 for predicting no change", "least_change_taken_as_resolved": "0.8 eV"}}, "failed": {"a barrier's change between two metals on one substrate": "an error of 0.44 eV, against a bar of 0.40 and 0.38 for predicting no change", "work of separation": "an error in a change of 1.04 J/m², against a bar of 0.45 and 0.54 for predicting no change"}}, "known_limit": "Against measurements of liquid metals on crystals with a gap, this method's works of separation did worse than predicting no change. They are those of ideal, clean faces, and can be many times the measured ones, above all on diamond, SiC and nitrides.", "warnings": ["Nothing tests how far the two crystals would react in time, or whether this interface could be grown. Other faces, endings or oxygen contents can give very different values."], "caution": "Some of these results are doubtful; see the notes after them.", "substrate": {"formula": "BaTiO3", "space_group": "Amm2", "lattice_lengths_A": [3.972, 5.668, 5.683], "face": "(010)", "cells_in_the_ending": 1, "outer_planes_before_relaxing": "O, BaTiO at 1.4 Å, O₂ at 2.8 Å (the cut goes through a plane of O₂, and leaves it partly filled, with O)", "on_the_relaxed_bare_face": "each element's outermost atom lies at a depth of 0.0 Å for O, 1.1 Å for Ba and 1.2 Å for Ti", "hse06_gap_eV": 3.52, "r2scan_rvv10_gap_without_spin_orbit_coupling_eV": 2.44, "spin_orbit_coupling_included": true, "bare_ionisation_energy_eV": 6.99, "bare_electron_affinity_eV": 3.47}, "film": {"formula": "FeCo", "space_group": "Pm-3m", "lattice_lengths_A": [2.828, 2.828, 2.828], "face": "(110)", "cells_in_the_ending": 1, "outer_planes_before_relaxing": "FeCo, FeCo at 2.0 Å", "on_the_relaxed_bare_face": "each element's outermost atom lies at a depth of 0.0 Å for Fe and 0.1 Å for Co", "note": "The lattice lengths are the unstrained crystal's, and the bare levels the strained film's.", "bare_work_function_eV": 5.02}, "fit": "2 cells of FeCo(110) on 1 of BaTiO₃(010), with [1-10] along [100], in 22.6 Å² and 59 atoms; the film is strained by +0.5% and −0.7% in the plane and +0.1% along its normal", "values": {"electron_barrier_eV": 0.13, "hole_barrier_eV": 3.39, "work_of_separation_J_per_m2": 1.56, "shortest_distance_across_A": 2.06, "interface_dipole_eV": 1.42}, "standard_errors": {"electron_barrier_eV": 0.2, "hole_barrier_eV": 0.2, "interface_dipole_eV": 0.2}, "definitions": {"electron_barrier_eV": "The substrate's conduction edge less the Fermi level.", "hole_barrier_eV": "The Fermi level less the substrate's valence edge.", "work_of_separation_J_per_m2": "The energy to part the interface into two relaxed slabs, with the film still strained.", "shortest_distance_across_A": "The shortest distance between an atom of the substrate and one of the film.", "interface_dipole_eV": "How far joining raises the film's levels against the substrate's, from where a common vacuum level puts them.", "standard_errors": "Rough allowances for tied endings, a field in a slab, charge in r²SCAN's bands or a semimetal's gap on the k-mesh. They aren't statistical, and leave out the method's own error."}, "search": ["the learned potential PET-MAD, with D3's dispersion, relaxed 32 placings, and has a work of separation of 2.05 J/m² for this one", "BaTiO₃ ends, before relaxing and in one cell of its face, in O, BaTiO at 1.4 Å, O₂ at 2.8 Å (the cut goes through a plane of O₂, and leaves it partly filled, with O)", "FeCo ends, before relaxing and in one cell of its face, in FeCo, FeCo at 2.0 Å", "the potential has no spin, and was given Cr in place of Fe and Ni in place of Co", "in the search, ferromagnetic FeCo kept its bulk's structure throughout"], "other_endings": [], "bonding": "shortest distance across 2.06 Å (Fe–O, the film's atom first); contacts within 1.17 times their covalent radii and 0.7 Å of both atoms' shortest: Fe–O 8.9 per nm² at 2.06–2.07 Å, Co–O 4.4 per nm² at 2.13 Å, Co–Ba 4.4 per nm² at 3.30 Å", "structure": {"cell_A": [[3.972, 0.0, 0.0], [0.0, 5.683, 0.0], [0.0, 0.0, 44.8]], "symbols": "O Ba Ti O O O Ba Ti O O O Ba Ti O O O Ba Ti O O O Ba Ti O O O Ba Ti O O O Ba Ti O O Fe Co Fe Co Fe Co Fe Co Fe Co Fe Co Fe Co Fe Co Fe Co Fe Co Fe Co Fe Co", "substrate_atoms": 35, "positions_from_the_learned_potential_A": [[1.98, 1.42, 6.93], [0.0, 0.01, 7.99], [2.0, 2.63, 8.17], [3.97, 3.01, 8.09], [1.99, 1.51, 9.59], [1.98, 4.43, 9.47], [0.0, 2.85, 10.97], [1.99, 5.6, 10.92], [3.97, 0.06, 10.92], [1.99, 4.35, 12.34], [1.99, 1.51, 12.38], [0.0, 0.01, 13.78], [1.99, 2.78, 13.78], [0.0, 2.92, 13.78], [1.99, 1.51, 15.17], [1.99, 4.35, 15.22], [0.0, 2.85, 16.61], [1.99, 5.62, 16.61], [0.0, 0.08, 16.61], [1.99, 4.35, 18.01], [1.99, 1.51, 18.05], [0.0, 0.01, 19.45], [1.99, 2.78, 19.45], [0.0, 2.92, 19.45], [1.99, 1.49, 20.88], [1.98, 4.35, 20.95], [0.0, 2.89, 22.27], [2.03, 0.01, 22.25], [3.95, 0.07, 22.3], [2.0, 4.38, 23.8], [2.0, 1.51, 23.75], [0.03, 0.14, 25.03], [1.89, 2.93, 25.05], [0.04, 2.99, 25.1], [2.0, 1.53, 26.61], [0.54, 0.1, 37.87], [2.53, 1.52, 37.87], [2.53, 0.1, 35.87], [0.54, 1.52, 35.87], [0.54, 0.1, 33.86], [2.53, 1.52, 33.86], [2.53, 0.1, 31.86], [0.54, 1.52, 31.86], [0.54, 0.1, 29.86], [2.53, 1.52, 29.86], [2.53, 0.1, 27.86], [0.54, 1.52, 27.86], [0.54, 2.94, 37.87], [2.53, 4.36, 37.87], [2.53, 2.94, 35.87], [0.54, 4.36, 35.87], [0.54, 2.94, 33.86], [2.53, 4.36, 33.86], [2.53, 2.94, 31.86], [0.54, 4.36, 31.86], [0.54, 2.94, 29.86], [2.53, 4.36, 29.86], [2.53, 2.94, 27.86], [0.54, 4.36, 27.86]], "relaxed_positions_A": [[1.98, 1.42, 6.93], [0.0, 0.01, 7.99], [2.0, 2.63, 8.17], [3.97, 3.01, 8.09], [1.99, 1.51, 9.59], [1.98, 4.43, 9.47], [0.0, 2.85, 10.97], [1.99, 5.6, 10.92], [3.97, 0.06, 10.92], [1.99, 4.35, 12.34], [1.99, 1.51, 12.38], [0.0, 0.01, 13.78], [1.99, 2.78, 13.78], [0.0, 2.92, 13.78], [1.99, 1.51, 15.17], [1.99, 4.35, 15.22], [0.0, 2.85, 16.61], [1.99, 5.62, 16.61], [0.0, 0.08, 16.61], [1.99, 4.35, 18.01], [1.99, 1.51, 18.05], [0.0, 0.01, 19.45], [1.99, 2.78, 19.45], [0.0, 2.92, 19.45], [1.99, 1.47, 20.89], [1.99, 4.32, 20.95], [-0.01, 2.89, 22.25], [1.99, 0.0, 22.23], [3.98, 0.06, 22.33], [2.01, 4.38, 23.85], [2.0, 1.49, 23.76], [0.01, 0.07, 25.12], [1.91, 2.84, 24.99], [0.04, 2.93, 25.07], [2.03, 1.81, 26.68], [0.45, 0.41, 38.09], [2.43, 1.83, 38.09], [2.43, 0.41, 36.09], [0.45, 1.83, 36.09], [0.45, 0.41, 34.08], [2.43, 1.83, 34.08], [2.44, 0.41, 32.08], [0.45, 1.83, 32.09], [0.45, 0.43, 30.08], [2.44, 1.84, 30.08], [2.42, 0.34, 28.07], [0.47, 1.85, 28.12], [0.45, 3.25, 38.09], [2.43, 4.68, 38.09], [2.43, 3.25, 36.09], [0.45, 4.68, 36.09], [0.45, 3.25, 34.08], [2.43, 4.68, 34.08], [2.44, 3.26, 32.09], [0.45, 4.68, 32.09], [0.45, 3.24, 30.08], [2.43, 4.67, 30.09], [2.43, 3.33, 28.03], [0.44, 4.67, 28.21]], "largest_force_eV_per_A": 0.079}, "notes_on_the_results": {"warnings": ["BaTiO₃'s bare levels, and so the dipole, are those of its partly filled plane, and may be far from a real surface's. So may the line-up, where the crystals hardly bond.", "The Fermi level has reached r²SCAN's own conduction band, whose carriers hold it back, so the barriers are less sure. The edges are read just behind the relaxed atoms."]}, "run_times": ["structure search with the learned potential PET-MAD and D3 (59 atoms): 87 s on 16 vCPUs (Intel Xeon).", "r²SCAN+rVV10 potentials and edges of a bulk crystal in our DFT code (5 atoms): 17 s on 16 vCPUs (Intel Xeon).", "HSE06 band edges of a bulk crystal in our DFT code (5 atoms): 19 s on 16 vCPUs (Intel Xeon).", "r²SCAN+rVV10 relaxation of a slab in our DFT code, 3 runs (24 to 59 atoms): 48 to 1,562 s each on 16 vCPUs (AMD EPYC).", "r²SCAN+rVV10 single point of a slab in our DFT code, 3 runs (24 to 59 atoms): 25 to 348 s each on 16 vCPUs (AMD EPYC)."]}